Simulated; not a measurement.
{"series": "Pairs of Zn on a site of Al with a defect on a site of Al in wurtzite AlN, at the charge +1", "what_changes": "the partner", "about": "These values are gathered from the members' own records, and the series may have further members that aren't given here. A pair of members is compared in the methods that have both. The methods disagree on it if two put it in opposite orders, each by more than any stated margin, and it's otherwise too close to tell if one is within that margin. Signs are counted likewise. A percentage is null where the mean size is within the margin. Agreement between methods doesn't show that they're right.", "quantities": [{"quantity": "the relaxation volume with the Fermi level tied to the conduction band's edge, in Å³", "methods_and_checks": ["Plane-wave PAW DFT, from supercells' stresses, with each method on its own lattice. Against measurements, and as a share of their mean size, HSE06 missed the volumes of 12 dopants in Si, Ge, GaAs and diamond by 20% on average, the pressure shifts of 16 levels in Si, Ge, GaAs and InP by 19%, and the traceless dipoles of 6 defects in Si and diamond by 26%, with every clear sign right. Most of those levels' shifts are largely the band's own. No other host was checked, and so no oxide or nitride."], "members": [{"member": "Ca on a site of Al", "HSE06": 22.9, "DD-r²SCAN": 22.9, "r²SCAN": 22.1}, {"member": "Ge on a site of Al", "HSE06": 11.6, "DD-r²SCAN": 11.6, "r²SCAN": 10.7}, {"member": "Hf on a site of Al", "HSE06": 18.9, "DD-r²SCAN": 18.9, "r²SCAN": 17.9}, {"member": "Mg on a site of Al", "HSE06": 16.7, "DD-r²SCAN": 16.9, "r²SCAN": 15.1}, {"member": "Si on a site of Al", "HSE06": 7.5, "DD-r²SCAN": 7.7, "r²SCAN": 6.7}, {"member": "Ti on a site of Al", "HSE06": 13.7, "DD-r²SCAN": 13.9, "r²SCAN": 12.9}, {"member": "Y on a site of Al", "HSE06": 23.1, "DD-r²SCAN": 23.4, "r²SCAN": 22.2}, {"member": "Zn on a site of Al", "HSE06": 15.1, "DD-r²SCAN": 15.3, "r²SCAN": 13.4}, {"member": "Zr on a site of Al", "HSE06": 19.3, "DD-r²SCAN": 19.5, "r²SCAN": 18.6}], "agreement": {"margin": 0.7, "all methods": {"on_each_member's_sign": {"agree": 9, "disagree": 0}, "on_each_pair's_order": {"agree": 33, "disagree": 0, "too_close_to_tell": 3}}, "DD-r²SCAN against HSE06": {"on_each_member's_sign": {"agree": 9, "disagree": 0}, "on_each_pair's_order": {"agree": 34, "disagree": 0, "too_close_to_tell": 2}, "mean_difference": 0.144, "mean_absolute_difference_as_percent_of_the_mean_size": 0.9, "mean_absolute_difference_in_changes_between_members_as_percent_of_their_mean_size": 2.0}, "r²SCAN against HSE06": {"on_each_member's_sign": {"agree": 9, "disagree": 0}, "on_each_pair's_order": {"agree": 33, "disagree": 0, "too_close_to_tell": 3}, "mean_difference": -1.02, "mean_absolute_difference_as_percent_of_the_mean_size": 6.2, "mean_absolute_difference_in_changes_between_members_as_percent_of_their_mean_size": 6.2}}}]}